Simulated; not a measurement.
{"formula": "GdCo2SiC", "space_group": "Cmcm", "property": "plasma frequency and Fermi velocity", "method": {"name": "r²SCAN", "program": "The DFT code and BoltzTraP2 26.3.1", "known_error": "In our tests on 28 metals, its plasma frequencies missed the measured ones by 13% in the median and were mostly too high, most of all in the magnets Fe and FeSn, at 1.7 and 2.6 times the measured."}, "notes": ["BoltzTraP2 interpolated the bands from 1938 irreducible k-points. The sums over the Fermi surface are at 300 K, without spin–orbit coupling. The plasma frequency is Drude's, unscreened. All electrons are taken to have one mean free path λ, which isn't calculated. Correlations that make electrons heavier are left out.", "These are the figures of the magnetic order that is given, and can change much with that order.", "The remaining notes are on the crystal's structure and ground state.", "r²SCAN can choose the wrong magnetic order in a metal."], "structure": {"cell": {"a": 3.745, "b": 10.427, "c": 6.684}, "sites": [["Gd", "4c", 0, 0.4469, 0.25], ["Co", "8f", 0, 0.1637, 0.0567], ["Si", "4c", 0, 0.7268, 0.25], ["C", "4a", 0, 0, 0]], "relaxed_in": "r²SCAN", "starting_structure": "a guess, made by putting other elements into another crystal's structure, and relaxing or resizing it with learned potentials"}, "values": {"plasma_frequency_eV": 2.38, "rms_fermi_velocity_1e5_m_per_s": 3.01, "resistivity_times_mean_free_path_1e-16_ohm_m2": 28.7, "lowest_plasma_frequency_eV": 1.94, "highest_plasma_frequency_eV": 2.79, "resistivity_times_mean_free_path_along_best_axis_1e-16_ohm_m2": 21.6, "resistivity_times_mean_free_path_along_worst_axis_1e-16_ohm_m2": 40.9}, "ground_state": {"method": "r²SCAN", "program": "dft", "energy_above_hull_meV_per_atom": 0, "magnetic_order": "antiferromagnetic"}, "notes_on_the_results": {"notes": ["The plasma frequency is 2.79 eV along b, 2.31 along a and 1.94 along c, with a root mean square of 2.38. On their own k-mesh, these sums have 0.31 states per eV and atom at the Fermi level.", "The resistivity times λ is 21.6 × 10⁻¹⁶ Ω m² along b, 29.6 along a and 40.9 along c, with a harmonic mean of 28.7."]}, "run_times": {"this_property": ["r²SCAN single point with band energies, 11 runs (10 atoms, 800 k-points, spin-polarised): from 44 s (bands at 102 k-points) to 3.2 min (bands at 484 k-points) on 16 vCPUs (Intel Xeon), summing to 16 min.", "BoltzTraP2, band interpolation and Boltzmann transport, 4 runs (10 atoms, 10 bands): from 3 s (102 irreducible k-points) to 18 s (1,938 irreducible k-points) on 4 vCPUs (Intel Xeon), summing to 29 s.", "Together these used 4.4 vCPU-hours."]}}